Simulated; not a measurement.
{"series": "Adsorption of the compounds MMe3 on amorphous SiO₂ with 4.1 F per nm²", "what_changes": "the central atom M", "about": "These values are gathered from the members' own records, and the series may have further members that aren't given here. A pair of members is compared in the methods that have both. The methods disagree on it if two put it in opposite orders, each by more than any stated margin, and it's otherwise too close to tell if one is within that margin. Signs are counted likewise. A percentage is null where the mean size is within the margin. Agreement between methods doesn't show that they're right.", "quantities": [{"quantity": "adsorption energy, in eV", "methods_and_checks": ["Plane-wave PAW DFT, with one adsorbate in a periodic slab's cell. A learned potential proposed the poses, r²SCAN+rVV10 relaxed the best, and the other functionals took its lowest structure, which they relaxed again on metals and left as it was elsewhere, so another form may be lower in them. Each value is for the lowest structure found in which the adsorbate stays whole, counted from the clean slab and the free adsorbate, and is negative for binding. A member that reacted in every start, or in effect in its lowest structure, is missing. Reactions weren't searched for and no barrier was calculated, so a member with no remark on a lower product may be only metastable too. Members can also differ in their cell, as each one's coverage shows, and unlike surfaces in their slab's thickness and in how fully they're ended."], "members": [{"member": "AlMe3", "note": "0.7 per nm²; Al partly bonded to the surface's F at 2.26 Å, reaching below the outermost atoms; counted from a metastable form of the clean slab; counted from the monomer, though its vapour can be largely dimers; the search also met a lower product of a reaction, at -2.20 eV in r²SCAN+rVV10; its class is unchecked against measurements", "r²SCAN+rVV10": -0.59, "rev-vdW-DF2": -0.47, "RPBE-D3": -0.43, "HSE06-D3": -0.63, "ωB97M-V": -0.61}, {"member": "GaMe3", "note": "0.7 per nm²; no bond to the surface, reaching below the outermost atoms; counted from a metastable form of the clean slab; its class is unchecked against measurements", "r²SCAN+rVV10": -0.56, "rev-vdW-DF2": -0.44, "RPBE-D3": -0.48, "HSE06-D3": -0.62, "ωB97M-V": -0.59}, {"member": "InMe3", "note": "0.7 per nm²; no bond to the surface, reaching below the outermost atoms; counted from a metastable form of the clean slab; its class is unchecked against measurements", "r²SCAN+rVV10": -0.6, "rev-vdW-DF2": -0.45, "RPBE-D3": -0.48, "HSE06-D3": -0.67, "ωB97M-V": -0.63}], "agreement": {"margin": 0.05, "all methods": {"on_each_member's_sign": {"agree": 3, "disagree": 0}, "on_each_pair's_order": {"agree": 0, "disagree": 0, "too_close_to_tell": 3}}, "rev-vdW-DF2 against r²SCAN+rVV10": {"on_each_member's_sign": {"agree": 3, "disagree": 0}, "on_each_pair's_order": {"agree": 0, "disagree": 0, "too_close_to_tell": 3}, "mean_difference": 0.13, "mean_absolute_difference_as_percent_of_the_mean_size": 22.3, "mean_absolute_difference_in_changes_between_members_as_percent_of_their_mean_size": null}, "RPBE-D3 against r²SCAN+rVV10": {"on_each_member's_sign": {"agree": 3, "disagree": 0}, "on_each_pair's_order": {"agree": 0, "disagree": 0, "too_close_to_tell": 3}, "mean_difference": 0.12, "mean_absolute_difference_as_percent_of_the_mean_size": 20.6, "mean_absolute_difference_in_changes_between_members_as_percent_of_their_mean_size": null}, "HSE06-D3 against r²SCAN+rVV10": {"on_each_member's_sign": {"agree": 3, "disagree": 0}, "on_each_pair's_order": {"agree": 0, "disagree": 0, "too_close_to_tell": 3}, "mean_difference": -0.0567, "mean_absolute_difference_as_percent_of_the_mean_size": 9.7, "mean_absolute_difference_in_changes_between_members_as_percent_of_their_mean_size": null}, "ωB97M-V against r²SCAN+rVV10": {"on_each_member's_sign": {"agree": 3, "disagree": 0}, "on_each_pair's_order": {"agree": 0, "disagree": 0, "too_close_to_tell": 3}, "mean_difference": -0.0267, "mean_absolute_difference_as_percent_of_the_mean_size": 4.6, "mean_absolute_difference_in_changes_between_members_as_percent_of_their_mean_size": null}}}]}